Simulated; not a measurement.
{"series": "Adsorption of the compounds M(NMe2)4 on β-Si₃N₄(0001) with 6.0 F and 6.0 NH per nm²", "what_changes": "the central atom M", "about": "These values are gathered from the members' own records, and the series may have further members that aren't given here. A pair of members is compared in the methods that have both. The methods disagree on it if two put it in opposite orders, each by more than any stated margin, and it's otherwise too close to tell if one is within that margin. Signs are counted likewise. A percentage is null where the mean size is within the margin. Agreement between methods doesn't show that they're right.", "quantities": [{"quantity": "adsorption energy, in eV", "methods_and_checks": ["Plane-wave PAW DFT, with one adsorbate in a periodic slab's cell. A learned potential proposed the poses, r²SCAN+rVV10 relaxed the best, and the other functionals took its lowest structure, which they relaxed again on metals and left as it was elsewhere, so another form may be lower in them. Each value is for the lowest structure found in which the adsorbate stays whole, counted from the clean slab and the free adsorbate, and is negative for binding. A member that reacted in every start, or in effect in its lowest structure, is missing. Reactions weren't searched for and no barrier was calculated, so a member with no remark on a lower product may be only metastable too. Members can also differ in their cell, as each one's coverage shows, and unlike surfaces in their slab's thickness and in how fully they're ended."], "members": [{"member": "Ti(NMe2)4", "note": "0.7 per nm²; no bond to the surface; its class is unchecked against measurements", "r²SCAN+rVV10": -0.7, "rev-vdW-DF2": -0.54, "RPBE-D3": -0.62, "HSE06-D3": -0.72, "ωB97M-V": -0.74}, {"member": "Zr(NMe2)4", "note": "0.7 per nm²; no bond to the surface; the search also met a lower product of a reaction, at -1.41 eV in r²SCAN+rVV10; its class is unchecked against measurements", "r²SCAN+rVV10": -0.77, "rev-vdW-DF2": -0.53, "RPBE-D3": -0.63, "HSE06-D3": -0.76, "ωB97M-V": -0.83}, {"member": "Mo(NMe2)4", "note": "0.7 per nm²; no bond to the surface; its class is unchecked against measurements", "r²SCAN+rVV10": -0.62, "rev-vdW-DF2": -0.48, "RPBE-D3": -0.56, "HSE06-D3": -0.66, "ωB97M-V": -0.66}, {"member": "Sn(NMe2)4", "note": "0.7 per nm²; no bond to the surface; its class is unchecked against measurements", "r²SCAN+rVV10": -0.7, "rev-vdW-DF2": -0.57, "RPBE-D3": -0.65, "HSE06-D3": -0.75, "ωB97M-V": -0.78}, {"member": "Hf(NMe2)4", "note": "0.7 per nm²; no bond to the surface; its class is unchecked against measurements", "r²SCAN+rVV10": -0.71, "rev-vdW-DF2": -0.55, "RPBE-D3": -0.62, "HSE06-D3": -0.74, "ωB97M-V": -0.75}], "agreement": {"margin": 0.05, "all methods": {"on_each_member's_sign": {"agree": 5, "disagree": 0}, "on_each_pair's_order": {"agree": 3, "disagree": 0, "too_close_to_tell": 7}}, "rev-vdW-DF2 against r²SCAN+rVV10": {"on_each_member's_sign": {"agree": 5, "disagree": 0}, "on_each_pair's_order": {"agree": 3, "disagree": 0, "too_close_to_tell": 7}, "mean_difference": 0.166, "mean_absolute_difference_as_percent_of_the_mean_size": 23.7, "mean_absolute_difference_in_changes_between_members_as_percent_of_their_mean_size": 77.4}, "RPBE-D3 against r²SCAN+rVV10": {"on_each_member's_sign": {"agree": 5, "disagree": 0}, "on_each_pair's_order": {"agree": 4, "disagree": 0, "too_close_to_tell": 6}, "mean_difference": 0.084, "mean_absolute_difference_as_percent_of_the_mean_size": 12.0, "mean_absolute_difference_in_changes_between_members_as_percent_of_their_mean_size": 67.7}, "HSE06-D3 against r²SCAN+rVV10": {"on_each_member's_sign": {"agree": 5, "disagree": 0}, "on_each_pair's_order": {"agree": 4, "disagree": 0, "too_close_to_tell": 6}, "mean_difference": -0.026, "mean_absolute_difference_as_percent_of_the_mean_size": 4.3, "mean_absolute_difference_in_changes_between_members_as_percent_of_their_mean_size": 45.2}, "ωB97M-V against r²SCAN+rVV10": {"on_each_member's_sign": {"agree": 5, "disagree": 0}, "on_each_pair's_order": {"agree": 6, "disagree": 0, "too_close_to_tell": 4}, "mean_difference": -0.052, "mean_absolute_difference_as_percent_of_the_mean_size": 7.4, "mean_absolute_difference_in_changes_between_members_as_percent_of_their_mean_size": 32.3}}}]}